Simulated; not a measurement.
{"property": "how strain changes a point defect's energies", "host": "zinc-blende BAs", "formula": "BAs", "defect": "As on a site of B paired with As on a site of B", "symbol": "As_B–As_B", "method": "Plane-wave PAW DFT, in a supercell of 256 sites with one k-point away from Γ, Gaussian smearing of 0.01 eV and no symmetry, at 0 K and without vibrations, dispersion or spin–orbit coupling. Each charge starts from its own lowest site, structure and spin, which a search of many sites, rebonded shapes and random moves had found in r²SCAN and HSE06, without strain and with an older build. Other low shapes or spins were tried again here, and any that came lower was taken. HSE06 relaxed the atoms to 0.005 eV/Å without strain, and to 0.01 at each strain of the series. DD-r²SCAN, r²SCAN and HSEsol each moved the atoms again, without strain. Each method has its own lattice and elastic constants, and its cutoff's middle is 390 eV in HSE06, 450 eV in DD-r²SCAN, 450 eV in r²SCAN and 570 eV in HSEsol. DD-r²SCAN is a dielectric-dependent global hybrid on r²SCAN, whose 10.7% of exact exchange is the inverse of r²SCAN's optical permittivity. G₀W₀ gives only the slope of the host's gap, on r²SCAN's orbitals and lattice and among 6×6×6 k-points. Each relaxed cell was searched for lower electronic states, with an open shell's net spin held. A strained one starts from the unstrained structure and magnetic order, so another form may come lower under strain. Dipoles come from the stress less the perfect supercell's, averaged over the defect's own symmetry. Charged formation energies have Kumagai and Oba's correction, with r²SCAN's static permittivity and its slope in the strain. Their dipoles take the band edge's own slope, in place of the program's estimated offset.", "known_error": "Against measurements, and as a share of their mean size, HSE06 missed the volumes of 12 dopants in Si, Ge, GaAs and diamond by 20% on average, the pressure shifts of 16 levels in Si, Ge, GaAs and InP by 19%, and the traceless dipoles of 6 defects in Si and diamond by 26%, with every clear sign right. Most of those levels' shifts are largely the band's own. No other host was checked, and so no oxide or nitride.", "definitions": "Strain and stress are positive in tension. The conventional cell's a lies along x and its b in the plane of x and y, and tensors are listed as xx, yy, zz, yz, xz and xy. The elastic dipole is minus the formation energy's slope in the strain, with the atoms' chemical potentials fixed. The relaxation volume is that energy's slope in the pressure, where 1 Å³ is 6.24 meV/GPa. It's the crystal's change of volume at a fixed number of sites. An atom's listed neighbours are only its nearest, and may leave out bonds that are over about a tenth longer. A charged defect's values depend on where its electrons go, and have the Fermi level tied to the valence band's top unless they name the conduction band. Where a strain splits either edge, dipoles and slopes take its mean, while the series takes the highest valence state and the lowest conduction one. Under biaxial strain the crystal is a film on the named plane with a free face, and under uniaxial stress a bar along the named direction with free sides, both by linear elasticity. Slopes are for the printed orientation under each equivalent plane or direction. The series takes at each sign the one that lowers the energy most, as if the defect could turn. Each charge is oriented and turned by itself, so the difference of two charges' printed slopes needn't be a level's.", "notes": ["At the charge +2: Another spin lay close in the search, so the spin is uncertain.", "At the charge +2: In the search this pair lay above its separated parts at every Fermi level, so it isn't bound, and would last only while they can't move.", "By the search it can also take the charge +3, at which it wasn't strained.", "r²SCAN has no value for the charge +2, since an atom moved 0.55 Å from HSE06's structure.", "At a biaxial strain of -2% in HSE06, the charge 0 may have changed its form, as an atom moved 0.43 Å.", "At a biaxial strain of +2% in HSE06, the charge 0 may have changed its form, as an atom moved 0.42 Å."], "host_crystal": {"space_group": "F-43m", "a_b_c_Å": {"HSE06": [4.771, 4.771, 4.771], "DD-r²SCAN": [4.773, 4.773, 4.773], "r²SCAN": [4.785, 4.785, 4.785], "HSEsol": [4.746, 4.746, 4.746]}, "volume_per_atom_Å3": {"HSE06": 13.58, "DD-r²SCAN": 13.6, "r²SCAN": 13.69, "HSEsol": 13.36}, "bulk_modulus_GPa": {"HSE06": 146, "DD-r²SCAN": 145, "r²SCAN": 140, "HSEsol": 151}, "elastic_constants_in_HSE06_GPa": {"C11": 296, "C12": 71, "C44": 160}, "band_gap_eV": {"HSE06": 1.82, "DD-r²SCAN": 1.87, "r²SCAN": 1.38, "HSEsol": 1.75}, "gap_under_pressure_meV_per_GPa": {"HSE06": -6.7, "DD-r²SCAN": -6.5, "r²SCAN": -7.0, "HSEsol": -6.1, "G₀W₀": -5.5}, "dipole_to_add_per_unit_charge_for_the_conduction_band_in_HSE06_eV": [-1.0, -1.0, -1.0, 0.0, 0.0, 0.0]}, "states": [{"charge": 2, "net_spin_μB": 0, "structure_in_HSE06": {"point_group_within_0.04_Å": "m", "in_words": "One As has 4 As at 2.31 to 2.35 Å, and lies on a site of B, which in the perfect crystal has 4 neighbours at a mean 2.07 Å. One As has 3 As at 2.37 to 2.38 Å and 1 As at 2.72 Å, and lies 0.20 Å from a site of B, which in the perfect crystal has 4 neighbours at a mean 2.07 Å. The host's other largest moves are As by 0.88 Å, As by 0.33 Å and As by 0.33 Å.", "nearest_atoms_Å": ["As 1.15 0.09 -1.15", "As -1.15 -0.09 1.15", "As 0.30 -1.88 -0.30", "As 2.47 -1.34 -2.47", "As 2.49 1.42 0.26", "As -0.26 1.42 -2.49", "As -2.61 1.36 -0.03", "As 0.03 1.36 2.61", "As -2.59 -1.29 2.59"]}, "Bader_charges_and_volumes_in_HSE06": "As -0.05 e and 18.6 Å³; As -0.02 e and 19.8 Å³; the perfect host's As -0.20 e and 18.5 Å³; the perfect host's B +0.20 e and 8.7 Å³", "elastic_dipole_eV": {"HSE06": [29.4, 36.1, 29.4, 2.0, 0.9, -2.0], "DD-r²SCAN": [29.6, 36.5, 29.6, 2.1, 1.0, -2.1], "HSEsol": [29.5, 36.3, 29.5, 2.1, 0.9, -2.1]}, "relaxation_volume_Å3": {"HSE06": 34.8, "DD-r²SCAN": 35.2, "HSEsol": 33.7}, "relaxation_volume_with_the_Fermi_level_at_the_conduction_band_Å3": {"HSE06": 32.7, "DD-r²SCAN": 33.2, "HSEsol": 31.7}, "slopes_of_the_formation_energy": {"meV_per_%_of_biaxial_strain": {"(0 0 1), (1 0 0)": {"HSE06": -515, "DD-r²SCAN": -524, "HSEsol": -511}, "(0 1 0)": {"HSE06": -417, "DD-r²SCAN": -423, "HSEsol": -409}}, "meV_per_%_of_strain_under_uniaxial_stress": {"[1 1 0], [0 1 -1]": {"HSE06": -232, "DD-r²SCAN": -236, "HSEsol": -229}, "[1 -1 0], [0 1 1]": {"HSE06": -273, "DD-r²SCAN": -279, "HSEsol": -271}, "[1 0 -1]": {"HSE06": -195, "DD-r²SCAN": -198, "HSEsol": -191}, "[1 0 1]": {"HSE06": -214, "DD-r²SCAN": -219, "HSEsol": -210}}}}, {"charge": 1, "net_spin_μB": 1, "structure_in_HSE06": {"point_group_within_0.04_Å": "mm2", "in_words": "One As has 4 As at 2.36 to 2.50 Å and 1 As at 2.68 Å, and lies 0.36 Å from a site of B, which in the perfect crystal has 4 neighbours at a mean 2.07 Å. A second has the same distances. The host's other largest moves are As by 0.72 Å, As by 0.32 Å, As by 0.32 Å and As by 0.32 Å. The largest moments, in μB, are 0.26 on As.", "nearest_atoms_Å": ["As 0.00 -0.95 0.95", "As 0.00 0.95 -0.95", "As 1.29 0.16 2.58", "As 1.29 -0.16 -2.58", "As 1.29 -2.58 -0.16", "As 1.29 2.58 0.16", "As -2.02 0.00 0.00", "As -1.35 -2.43 2.43", "As -1.35 2.43 -2.43"]}, "Bader_charges_and_volumes_in_HSE06": "As +0.06 e and 17.9 Å³; As +0.06 e and 17.9 Å³", "elastic_dipole_eV": {"HSE06": [38.1, 26.6, 26.6, 5.7, 0.0, 0.0], "DD-r²SCAN": [38.6, 26.8, 26.8, 5.7, 0.0, 0.0], "r²SCAN": [37.9, 26.6, 26.6, 5.8, 0.0, 0.0], "HSEsol": [38.1, 26.7, 26.7, 5.7, 0.0, 0.0]}, "relaxation_volume_Å3": {"HSE06": 33.5, "DD-r²SCAN": 34.0, "r²SCAN": 34.6, "HSEsol": 32.3}, "relaxation_volume_with_the_Fermi_level_at_the_conduction_band_Å3": {"HSE06": 32.4, "DD-r²SCAN": 33.0, "r²SCAN": 33.5, "HSEsol": 31.3}, "slopes_of_the_formation_energy": {"meV_per_%_of_biaxial_strain": {"(0 0 1), (0 1 0)": {"HSE06": -520, "DD-r²SCAN": -531, "r²SCAN": -523, "HSEsol": -515}, "(1 0 0)": {"HSE06": -351, "DD-r²SCAN": -358, "r²SCAN": -358, "HSEsol": -344}}, "meV_per_%_of_strain_under_uniaxial_stress": {"[1 1 0], [1 -1 0], [1 0 -1], [1 0 1]": {"HSE06": -255, "DD-r²SCAN": -261, "r²SCAN": -257, "HSEsol": -252}, "[0 1 1]": {"HSE06": -230, "DD-r²SCAN": -234, "r²SCAN": -235, "HSEsol": -227}, "[0 1 -1]": {"HSE06": -114, "DD-r²SCAN": -119, "r²SCAN": -118, "HSEsol": -111}}}}, {"charge": 0, "net_spin_μB": 0, "structure_in_HSE06": {"point_group_within_0.04_Å": "m", "in_words": "One As lies between the sites, with 2 B at 1.97 Å and 1 As at 2.38 Å. One As has 5 As at 2.38 to 2.63 Å, and lies 0.41 Å from a site of B, which in the perfect crystal has 4 neighbours at a mean 2.07 Å. One As has 5 As at 2.35 to 2.63 Å, and lies 0.39 Å from a site of B, which in the perfect crystal has 4 neighbours at a mean 2.07 Å. A site of As, which in the perfect crystal has 4 neighbours at a mean 2.07 Å, is empty, with 1 As at 1.72 Å, 1 As at 1.91 Å and 2 B at 2.31 Å from its middle. The host's other largest moves are As by 0.35 Å and As by 0.35 Å.", "nearest_atoms_Å": ["As 0.94 -0.86 0.86", "As -1.25 -0.21 0.21", "As 0.73 0.99 -0.99", "B -1.83 1.40 1.19", "B -1.83 -1.19 -1.40", "As 2.18 0.25 2.52", "As 2.18 -2.52 -0.25", "As 2.13 -0.05 -2.62", "As 2.13 2.62 0.05", "As -0.49 2.54 -2.54", "As -0.48 -2.33 2.33"]}, "Bader_charges_and_volumes_in_HSE06": "As -0.38 e and 17.7 Å³; As +0.10 e and 18.2 Å³; As +0.09 e and 17.5 Å³", "elastic_dipole_eV": {"HSE06": [37.7, 26.5, 26.5, 4.8, 0.2, -0.2], "DD-r²SCAN": [38.8, 26.4, 26.4, 5.1, 0.2, -0.2], "r²SCAN": [39.8, 25.5, 25.5, 6.4, 0.2, -0.2], "HSEsol": [37.9, 26.4, 26.4, 4.8, 0.2, -0.2]}, "relaxation_volume_Å3": {"HSE06": 33.3, "DD-r²SCAN": 33.8, "r²SCAN": 34.5, "HSEsol": 32.1}, "slopes_of_the_formation_energy": {"meV_per_%_of_biaxial_strain": {"(0 0 1), (0 1 0)": {"HSE06": -515, "DD-r²SCAN": -530, "r²SCAN": -536, "HSEsol": -512}, "(1 0 0)": {"HSE06": -350, "DD-r²SCAN": -349, "r²SCAN": -327, "HSEsol": -340}}, "meV_per_%_of_strain_under_uniaxial_stress": {"[1 1 0], [1 0 -1]": {"HSE06": -251, "DD-r²SCAN": -259, "r²SCAN": -262, "HSEsol": -249}, "[1 -1 0], [1 0 1]": {"HSE06": -255, "DD-r²SCAN": -263, "r²SCAN": -265, "HSEsol": -253}, "[0 1 1]": {"HSE06": -221, "DD-r²SCAN": -223, "r²SCAN": -225, "HSEsol": -216}, "[0 1 -1]": {"HSE06": -123, "DD-r²SCAN": -120, "r²SCAN": -96, "HSEsol": -117}}}}], "levels": [{"transition": "(+2/+1)", "above_the_valence_band_eV": {"HSE06": 0.76, "DD-r²SCAN": 0.68, "HSEsol": 0.71}, "growth_of_its_distance_from_the_valence_band_meV_per_GPa": {"HSE06": -8, "DD-r²SCAN": -8, "HSEsol": -8}, "growth_of_its_distance_from_the_conduction_band_meV_per_GPa": {"HSE06": 2, "DD-r²SCAN": 1, "HSEsol": 2}}, {"transition": "(+1/0)", "above_the_valence_band_eV": {"HSE06": 0.99, "DD-r²SCAN": 1.01, "r²SCAN": 0.69, "HSEsol": 0.95}, "growth_of_its_distance_from_the_valence_band_meV_per_GPa": {"HSE06": -2, "DD-r²SCAN": -2, "r²SCAN": -1, "HSEsol": -2}, "growth_of_its_distance_from_the_conduction_band_meV_per_GPa": {"HSE06": -5, "DD-r²SCAN": -5, "r²SCAN": -6, "HSEsol": -5}}], "agreement_of_the_methods": "Each of the defect's volumes and slopes has 3 to 4 methods. Of the 24 that aren't close to zero, they agree on every sign, and their range is a median 4% of the largest size. They agree on the order of the charges' volumes.", "series_in_HSE06": {"hydrostatic_pressure": {"volume_change_%": [-1.5, 0.0, 1.5], "pressure_GPa": [2.26, 0.0, -2.11], "band_gap_eV": [1.804, 1.819, 1.834], "charge_+2": {"change_in_formation_energy_meV": [481, 0, -468], "the_same_at_the_conduction_band_meV": [450, 0, -439], "mean_distance_from_As_to_its_4_nearest_As_Å": [2.332, 2.342, 2.352], "mean_distance_from_As_to_its_3_nearest_As_Å": [2.365, 2.375, 2.384]}, "charge_+1": {"change_in_formation_energy_meV": [463, 0, -451], "the_same_at_the_conduction_band_meV": [447, 0, -436], "mean_distance_from_As_to_its_4_nearest_As_Å": [2.398, 2.41, 2.421]}, "charge_0": {"change_in_formation_energy_meV": [459, 0, -448], "mean_distance_from_As_to_its_2_nearest_B_Å": [1.961, 1.969, 1.976], "mean_distance_from_As_to_its_5_nearest_As_Å": [2.463, 2.474, 2.486]}, "(+2/+1)_above_the_valence_band_eV": [0.74, 0.758, 0.775], "(+1/0)_above_the_valence_band_eV": [0.987, 0.991, 0.994]}, "biaxial_strain_on_(0 0 1)_unless_another_is_named": {"strain_%": [-2.0, -1.0, 0.0, 1.0, 2.0], "stress_GPa": [-7.17, -3.45, 0.0, 3.2, 6.18], "volume_change_per_unit_strain": 1.52, "band_gap_eV": [1.547, 1.685, 1.819, 1.603, 1.396], "rise_of_the_valence_top_beyond_its_mean_slope_meV": [111, 53, 0, 99, 195], "what_spin–orbit_coupling_would_add_to_that_rise_meV": [-2, -1, 0, -33, -47], "charge_+2": {"plane": ["(0 1 0)", "(0 1 0)", null, "(0 0 1)", "(0 0 1)"], "change_in_formation_energy_meV": [1046, 520, 0, -318, -648], "the_same_at_the_conduction_band_meV": [501, 252, 0, -750, -1494], "mean_distance_from_As_to_its_4_nearest_As_Å": [2.328, 2.335, 2.342, 2.354, 2.366], "mean_distance_from_As_to_its_3_nearest_As_Å": [2.355, 2.365, 2.375, 2.385, 2.395]}, "charge_+1": {"plane": ["(1 0 0)", "(1 0 0)", null, "(0 0 1)", "(0 0 1)"], "change_in_formation_energy_meV": [795, 399, 0, -429, -875], "the_same_at_the_conduction_band_meV": [523, 265, 0, -645, -1298], "mean_distance_from_As_to_its_4_nearest_As_Å": [2.386, 2.398, 2.41, 2.42, 2.431]}, "charge_0": {"plane": ["(1 0 0)", "(1 0 0)", null, "(0 0 1)", "(0 0 1)"], "change_in_formation_energy_meV": [632, 332, 0, -531, -1110], "mean_distance_from_As_to_its_2_nearest_B_Å": [1.934, 1.95, 1.969, 1.968, 1.967], "mean_distance_from_As_to_its_5_nearest_As_Å": [2.444, 2.458, 2.474, 2.482, 2.492]}, "(+2/+1)_above_the_valence_band_eV": [0.507, 0.637, 0.758, 0.647, 0.531], "(+1/0)_above_the_valence_band_eV": [0.828, 0.924, 0.991, 0.888, 0.755]}, "uniaxial_stress_along_[1 1 0]_unless_another_is_named": {"strain_%": [-1.0, 0.0, 1.0], "stress_GPa": [-3.36, 0.0, 3.17], "volume_change_per_unit_strain": 0.75, "band_gap_eV": [1.709, 1.819, 1.705], "rise_of_the_valence_top_beyond_its_mean_slope_meV": [70, 0, 48], "what_spin–orbit_coupling_would_add_to_that_rise_meV": [-26, 0, -14], "charge_+2": {"direction": ["[1 0 -1]", null, "[1 -1 0]"], "change_in_formation_energy_meV": [332, 0, -188], "the_same_at_the_conduction_band_meV": [111, 0, -416], "mean_distance_from_As_to_its_4_nearest_As_Å": [2.342, 2.342, 2.347], "mean_distance_from_As_to_its_3_nearest_As_Å": [2.372, 2.375, 2.377]}, "charge_+1": {"direction": ["[0 1 -1]", null, "[1 1 0]"], "change_in_formation_energy_meV": [183, 0, -233], "the_same_at_the_conduction_band_meV": [73, 0, -347], "mean_distance_from_As_to_its_4_nearest_As_Å": [2.404, 2.41, 2.412]}, "charge_0": {"direction": ["[0 1 -1]", null, "[1 -1 0]"], "change_in_formation_energy_meV": [111, 0, -272], "mean_distance_from_As_to_its_2_nearest_B_Å": [1.961, 1.969, 1.97], "mean_distance_from_As_to_its_5_nearest_As_Å": [2.466, 2.474, 2.478]}, "(+2/+1)_above_the_valence_band_eV": [0.609, 0.758, 0.713], "(+1/0)_above_the_valence_band_eV": [0.919, 0.991, 0.952]}}, "run_times": ["r²SCAN relaxation and search for lower states of the perfect supercell, in the DFT code (256 atoms): 276 s on 16 vCPUs (AMD EPYC).", "r²SCAN relaxation, in the DFT code (256 atoms): 291 s on 8 vCPUs (AMD EPYC 9755).", "r²SCAN relaxation, in the DFT code, 3 runs (256 atoms): 331 to 621 s each on 16 vCPUs (AMD EPYC 9755, Intel Xeon 6975P-C).", "HSE06 relaxation and search for lower states of the perfect supercell, in the DFT code (256 atoms): 41 s on one H200.", "HSE06 relaxation, in the DFT code, 2 runs (256 atoms): 23 to 27 s each on one H100.", "HSE06 relaxation and search for lower states, in the DFT code, 3 runs (256 atoms): 57 to 61 s each on one H100.", "HSE06 relaxations and searches for lower states under strain of the perfect supercell, in the DFT code, 4 runs (256 atoms): 72 to 138 s each on one H200.", "HSE06 relaxations and searches for lower states under strain of the perfect supercell, in the DFT code, 4 runs (256 atoms): 84 to 147 s each on one H100.", "HSE06 relaxations and searches for lower states under strain, in the DFT code, 3 runs (256 atoms): 364 to 367 s each on one H100.", "DD-r²SCAN relaxation and search for lower states of the perfect supercell, in the DFT code (256 atoms): 54 s on one H200.", "DD-r²SCAN relaxation and search for lower states, in the DFT code, 3 runs (256 atoms): 70 to 71 s each on one H100.", "r²SCAN relaxation and search for lower states, in the DFT code, 3 runs (256 atoms): 604 to 1,787 s each on 16 vCPUs (AMD EPYC 9755, Intel Xeon 6975P-C, Intel Xeon Platinum 8259CL).", "HSEsol relaxation and search for lower states of the perfect supercell, in the DFT code (256 atoms): 88 s on one H100.", "HSEsol relaxation and search for lower states, in the DFT code, 3 runs (256 atoms): 87 to 90 s each on one H100."]}